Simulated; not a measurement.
{"property": "how strain changes a point defect's energies", "host": "silicon", "formula": "Si", "defect": "Sn on a site of Si paired with a vacancy of Si", "symbol": "Sn_Si–v_Si", "method": "Plane-wave PAW DFT, in a supercell of 256 sites with one k-point away from Γ, Gaussian smearing of 0.01 eV and no symmetry, at 0 K and without vibrations, dispersion or spin–orbit coupling. Each charge starts from its own lowest site, structure and spin, which a search of many sites, rebonded shapes and random moves had found in r²SCAN and HSE06, without strain and with an older build. Other low shapes or spins were tried again here, and any that came lower was taken. HSE06 relaxed the atoms to 0.005 eV/Å without strain, and to 0.01 at each strain of the series. DD-r²SCAN and r²SCAN each moved the atoms again, without strain. Each method has its own lattice and elastic constants, and its cutoff's middle is 390 eV in HSE06, 450 eV in DD-r²SCAN and 450 eV in r²SCAN. DD-r²SCAN is a dielectric-dependent global hybrid on r²SCAN, whose 8.5% of exact exchange is the inverse of r²SCAN's optical permittivity. G₀W₀ gives only the slope of the host's gap, on r²SCAN's orbitals and lattice and among 6×6×6 k-points, and warned that its gap or screening isn't converged. Each relaxed cell was searched for lower electronic states, with an open shell's net spin held. A strained one starts from the unstrained structure and magnetic order, so another form may come lower under strain. Dipoles come from the stress less the perfect supercell's, averaged over the defect's own symmetry. Charged formation energies have Kumagai and Oba's correction, with r²SCAN's static permittivity and its slope in the strain. Their dipoles take the band edge's own slope, in place of the program's estimated offset.", "known_error": "Against measurements, and as a share of their mean size, HSE06 missed the volumes of 12 dopants in Si, Ge, GaAs and diamond by 20% on average, the pressure shifts of 16 levels in Si, Ge, GaAs and InP by 19%, and the traceless dipoles of 6 defects in Si and diamond by 26%, with every clear sign right. Most of those levels' shifts are largely the band's own. No other host was checked, and so no oxide or nitride.", "definitions": "Strain and stress are positive in tension. The conventional cell's a lies along x and its b in the plane of x and y, and tensors are listed as xx, yy, zz, yz, xz and xy. The elastic dipole is minus the formation energy's slope in the strain, with the atoms' chemical potentials fixed. The relaxation volume is that energy's slope in the pressure, where 1 Å³ is 6.24 meV/GPa. It's the crystal's change of volume at a fixed number of sites. An atom's listed neighbours are only its nearest, and may leave out bonds that are over about a tenth longer. So these volumes and the series leave out the new site that a vacancy's atom may take elsewhere, which its formation volume and enthalpy would include. A charged defect's values depend on where its electrons go, and have the Fermi level tied to the valence band's top unless they name the conduction band. Where a strain splits either edge, dipoles and slopes take its mean, while the series takes the highest valence state and the lowest conduction one. Under biaxial strain the crystal is a film on the named plane with a free face, and under uniaxial stress a bar along the named direction with free sides, both by linear elasticity. Slopes are for the printed orientation under each equivalent plane or direction. The series takes at each sign the one that lowers the energy most, as if the defect could turn. Each charge is oriented and turned by itself, so the difference of two charges' printed slopes needn't be a level's.", "notes": ["At the charge 0: Another spin lay close in the search, so the spin is uncertain.", "By the search it can also take the charge -2, at which it wasn't strained."], "host_crystal": {"space_group": "Fd-3m", "a_b_c_Å": {"HSE06": [5.439, 5.439, 5.439], "DD-r²SCAN": [5.438, 5.438, 5.438], "r²SCAN": [5.444, 5.444, 5.444]}, "volume_per_atom_Å3": {"HSE06": 20.11, "DD-r²SCAN": 20.1, "r²SCAN": 20.17}, "bulk_modulus_GPa": {"HSE06": 98, "DD-r²SCAN": 99, "r²SCAN": 97}, "elastic_constants_in_HSE06_GPa": {"C11": 169, "C12": 63, "C44": 81}, "band_gap_eV": {"HSE06": 1.14, "DD-r²SCAN": 1.13, "r²SCAN": 0.77}, "gap_under_pressure_meV_per_GPa": {"HSE06": -17.8, "DD-r²SCAN": -17.0, "r²SCAN": -17.7, "G₀W₀": -15.4}, "dipole_to_add_per_unit_charge_for_the_conduction_band_in_HSE06_eV": [-1.7, -1.7, -1.7, 0.0, 0.0, 0.0]}, "states": [{"charge": 1, "net_spin_μB": 1, "structure_in_HSE06": {"point_group_within_0.04_Å": "2/m", "in_words": "One Sn lies between the sites, with 6 Si at 2.86 to 2.91 Å. A site of Si, which in the perfect crystal has 4 neighbours at a mean 2.35 Å, is empty, with 3 Si at 2.30 to 2.34 Å from its middle. A site of Si, which in the perfect crystal has 4 neighbours at a mean 2.35 Å, is empty, with 3 Si at 2.31 to 2.34 Å from its middle. The largest moments, in μB, are 0.13 on Si, 0.13 on Si, 0.12 on Si and 0.12 on Si.", "nearest_atoms_Å": ["Sn 0.00 0.00 0.00", "Si 1.94 -0.76 1.97", "Si -1.94 -1.97 0.76", "Si -1.94 0.76 -1.97", "Si 1.94 1.97 -0.76", "Si -0.77 1.98 1.98", "Si 0.77 -1.98 -1.98"]}, "Bader_charges_and_volumes_in_HSE06": "Sn +0.23 e and 26.4 Å³", "elastic_dipole_eV": {"HSE06": [-7.4, -5.6, -5.6, -6.9, -3.9, -3.9], "DD-r²SCAN": [-7.1, -5.4, -5.4, -7.0, -3.9, -3.9], "r²SCAN": [-6.9, -5.2, -5.2, -6.9, -3.7, -3.7]}, "relaxation_volume_Å3": {"HSE06": -10.1, "DD-r²SCAN": -9.7, "r²SCAN": -9.5}, "relaxation_volume_with_the_Fermi_level_at_the_conduction_band_Å3": {"HSE06": -13.0, "DD-r²SCAN": -12.4, "r²SCAN": -12.3}, "slopes_of_the_formation_energy": {"meV_per_%_of_biaxial_strain": {"(0 0 1), (0 1 0)": {"HSE06": 88, "DD-r²SCAN": 86, "r²SCAN": 83}, "(1 0 0)": {"HSE06": 57, "DD-r²SCAN": 55, "r²SCAN": 53}}, "meV_per_%_of_strain_under_uniaxial_stress": {"[1 1 0], [1 0 1]": {"HSE06": 82, "DD-r²SCAN": 81, "r²SCAN": 78}, "[1 -1 0], [1 0 -1]": {"HSE06": 0, "DD-r²SCAN": -1, "r²SCAN": -1}, "[0 1 1]": {"HSE06": 101, "DD-r²SCAN": 101, "r²SCAN": 98}, "[0 1 -1]": {"HSE06": -47, "DD-r²SCAN": -49, "r²SCAN": -48}}}}, {"charge": 0, "net_spin_μB": 2, "structure_in_HSE06": {"point_group_within_0.04_Å": "-3m", "in_words": "One Sn lies between the sites, with 6 Si at 2.85 to 2.86 Å. A site of Si, which in the perfect crystal has 4 neighbours at a mean 2.35 Å, is empty, with 3 Si at 2.29 Å from its middle. A site of Si, which in the perfect crystal has 4 neighbours at a mean 2.35 Å, is empty, with 3 Si at 2.29 to 2.30 Å from its middle. The largest moments, in μB, are 0.17 on Si, 0.17 on Si, 0.17 on Si and 0.16 on Si.", "nearest_atoms_Å": ["Sn 0.00 0.00 0.00", "Si 1.95 -0.75 1.95", "Si -0.76 1.95 1.95", "Si -1.94 -1.94 0.76", "Si -1.94 0.76 -1.94", "Si 1.95 1.95 -0.75", "Si 0.76 -1.94 -1.94"]}, "Bader_charges_and_volumes_in_HSE06": "Sn +0.35 e and 25.1 Å³", "elastic_dipole_eV": {"HSE06": [-6.7, -6.7, -6.7, -5.9, -5.9, -5.9], "DD-r²SCAN": [-6.4, -6.4, -6.4, -6.0, -6.0, -6.0], "r²SCAN": [-6.2, -6.2, -6.2, -5.9, -5.9, -5.9]}, "relaxation_volume_Å3": {"HSE06": -10.9, "DD-r²SCAN": -10.4, "r²SCAN": -10.2}, "slopes_of_the_formation_energy": {"meV_per_%_of_biaxial_strain": {"(0 0 1), (0 1 0), (1 0 0)": {"HSE06": 84, "DD-r²SCAN": 81, "r²SCAN": 78}}, "meV_per_%_of_strain_under_uniaxial_stress": {"[1 1 0], [0 1 1], [1 0 1]": {"HSE06": 103, "DD-r²SCAN": 102, "r²SCAN": 99}, "[1 -1 0], [1 0 -1], [0 1 -1]": {"HSE06": -24, "DD-r²SCAN": -26, "r²SCAN": -26}}}}, {"charge": -1, "net_spin_μB": 1, "structure_in_HSE06": {"point_group_within_0.04_Å": "2/m", "in_words": "One Sn lies between the sites, with 6 Si at 2.80 to 2.84 Å. A site of Si, which in the perfect crystal has 4 neighbours at a mean 2.35 Å, is empty, with 3 Si at 2.25 to 2.28 Å from its middle. A second has the same distances. The largest moments, in μB, are 0.15 on Si, 0.15 on Si, 0.13 on Si and 0.13 on Si.", "nearest_atoms_Å": ["Sn 0.00 0.00 0.00", "Si -0.75 -1.91 1.91", "Si 0.75 1.91 -1.91", "Si -1.95 1.92 0.75", "Si 1.96 -1.92 -0.75", "Si -1.95 -0.75 -1.91", "Si 1.95 0.75 1.91"]}, "Bader_charges_and_volumes_in_HSE06": "Sn +0.48 e and 23.7 Å³", "elastic_dipole_eV": {"HSE06": [-5.5, -7.8, -7.8, 4.9, -7.6, 7.6], "DD-r²SCAN": [-5.2, -7.6, -7.6, 5.1, -7.6, 7.6], "r²SCAN": [-5.0, -7.4, -7.4, 5.0, -7.4, 7.4]}, "relaxation_volume_Å3": {"HSE06": -11.6, "DD-r²SCAN": -11.0, "r²SCAN": -10.9}, "relaxation_volume_with_the_Fermi_level_at_the_conduction_band_Å3": {"HSE06": -8.7, "DD-r²SCAN": -8.2, "r²SCAN": -8.1}, "slopes_of_the_formation_energy": {"meV_per_%_of_biaxial_strain": {"(0 0 1), (0 1 0)": {"HSE06": 76, "DD-r²SCAN": 72, "r²SCAN": 70}, "(1 0 0)": {"HSE06": 116, "DD-r²SCAN": 113, "r²SCAN": 110}}, "meV_per_%_of_strain_under_uniaxial_stress": {"[1 1 0], [1 0 -1]": {"HSE06": -45, "DD-r²SCAN": -47, "r²SCAN": -46}, "[1 -1 0], [1 0 1]": {"HSE06": 116, "DD-r²SCAN": 114, "r²SCAN": 112}, "[0 1 1]": {"HSE06": 1, "DD-r²SCAN": -1, "r²SCAN": -1}, "[0 1 -1]": {"HSE06": 107, "DD-r²SCAN": 107, "r²SCAN": 105}}}}], "levels": [{"transition": "(+1/0)", "above_the_valence_band_eV": {"HSE06": 0.2, "DD-r²SCAN": 0.18, "r²SCAN": 0.06}, "growth_of_its_distance_from_the_valence_band_meV_per_GPa": {"HSE06": -5, "DD-r²SCAN": -4, "r²SCAN": -5}, "growth_of_its_distance_from_the_conduction_band_meV_per_GPa": {"HSE06": -13, "DD-r²SCAN": -13, "r²SCAN": -13}}, {"transition": "(0/-1)", "above_the_valence_band_eV": {"HSE06": 0.7, "DD-r²SCAN": 0.69, "r²SCAN": 0.52}, "growth_of_its_distance_from_the_valence_band_meV_per_GPa": {"HSE06": -4, "DD-r²SCAN": -4, "r²SCAN": -4}, "growth_of_its_distance_from_the_conduction_band_meV_per_GPa": {"HSE06": -14, "DD-r²SCAN": -13, "r²SCAN": -14}}], "agreement_of_the_methods": "Each of the defect's volumes and slopes has 3 methods. Of the 22 that aren't close to zero, they agree on every sign, and their range is a median 5% of the largest size. They agree on the order of the charges' volumes.", "series_in_HSE06": {"hydrostatic_pressure": {"volume_change_%": [-1.5, 0.0, 1.5], "pressure_GPa": [1.52, 0.0, -1.42], "band_gap_eV": [1.109, 1.136, 1.162], "charge_+1": {"change_in_formation_energy_meV": [-100, 0, 85], "the_same_at_the_conduction_band_meV": [-127, 0, 111], "mean_distance_from_Sn_to_its_6_nearest_Si_Å": [2.853, 2.879, 2.906], "mean_distance_from_an_empty_site_of_Si_to_its_neighbours_less_any_that_has_left_its_site_Å": [2.292, 2.317, 2.342]}, "charge_0": {"change_in_formation_energy_meV": [-107, 0, 93], "mean_distance_from_Sn_to_its_6_nearest_Si_Å": [2.829, 2.853, 2.878], "mean_distance_from_an_empty_site_of_Si_to_its_neighbours_less_any_that_has_left_its_site_Å": [2.272, 2.295, 2.317]}, "charge_-1": {"change_in_formation_energy_meV": [-114, 0, 99], "mean_distance_from_Sn_to_its_6_nearest_Si_Å": [2.804, 2.827, 2.85], "mean_distance_from_an_empty_site_of_Si_to_its_neighbours_less_any_that_has_left_its_site_Å": [2.249, 2.27, 2.292]}, "(+1/0)_above_the_valence_band_eV": [0.19, 0.198, 0.206], "(0/-1)_above_the_valence_band_eV": [0.698, 0.705, 0.711]}, "biaxial_strain_on_(0 0 1)_unless_another_is_named": {"strain_%": [-2.0, -1.0, 0.0, 1.0, 2.0], "stress_GPa": [-3.92, -1.9, 0.0, 1.8, 3.49], "volume_change_per_unit_strain": 1.26, "band_gap_eV": [0.89, 1.015, 1.136, 0.965, 0.799], "rise_of_the_valence_top_beyond_its_mean_slope_meV": [97, 46, 0, 86, 169], "what_spin–orbit_coupling_would_add_to_that_rise_meV": [0, 0, 0, -14, -16], "charge_+1": {"plane": ["(0 0 1)", "(0 0 1)", null, "(1 0 0)", "(1 0 0)"], "change_in_formation_energy_meV": [-184, -70, 0, 130, 231], "the_same_at_the_conduction_band_meV": [-430, -192, 0, -41, -106], "mean_distance_from_Sn_to_its_6_nearest_Si_Å": [2.835, 2.857, 2.879, 2.901, 2.923], "mean_distance_from_an_empty_site_of_Si_to_its_neighbours_less_any_that_has_left_its_site_Å": [2.272, 2.295, 2.317, 2.337, 2.357]}, "charge_0": {"change_in_formation_energy_meV": [-232, -100, 0, 69, 111], "mean_distance_from_Sn_to_its_6_nearest_Si_Å": [2.814, 2.833, 2.853, 2.874, 2.896], "mean_distance_from_an_empty_site_of_Si_to_its_neighbours_less_any_that_has_left_its_site_Å": [2.258, 2.276, 2.295, 2.314, 2.334]}, "charge_-1": {"plane": ["(1 0 0)", "(1 0 0)", null, "(0 0 1)", "(0 0 1)"], "change_in_formation_energy_meV": [-413, -182, 0, -33, -86], "mean_distance_from_Sn_to_its_6_nearest_Si_Å": [2.789, 2.807, 2.827, 2.846, 2.866], "mean_distance_from_an_empty_site_of_Si_to_its_neighbours_less_any_that_has_left_its_site_Å": [2.231, 2.25, 2.27, 2.287, 2.304]}, "(+1/0)_above_the_valence_band_eV": [0.149, 0.169, 0.198, 0.138, 0.078], "(0/-1)_above_the_valence_band_eV": [0.524, 0.622, 0.705, 0.603, 0.508]}, "uniaxial_stress_along_[1 1 0]_unless_another_is_named": {"strain_%": [-1.0, 0.0, 1.0], "stress_GPa": [-1.76, 0.0, 1.7], "volume_change_per_unit_strain": 0.59, "band_gap_eV": [1.027, 1.136, 1.048], "rise_of_the_valence_top_beyond_its_mean_slope_meV": [74, 0, 40], "what_spin–orbit_coupling_would_add_to_that_rise_meV": [-13, 0, -5], "charge_+1": {"direction": ["[0 1 1]", null, "[0 1 -1]"], "change_in_formation_energy_meV": [-33, 0, -12], "the_same_at_the_conduction_band_meV": [-142, 0, -100], "mean_distance_from_Sn_to_its_6_nearest_Si_Å": [2.868, 2.879, 2.888], "mean_distance_from_an_empty_site_of_Si_to_its_neighbours_less_any_that_has_left_its_site_Å": [2.312, 2.317, 2.33]}, "charge_0": {"direction": ["[1 1 0]", null, "[1 -1 0]"], "change_in_formation_energy_meV": [-111, 0, -30], "mean_distance_from_Sn_to_its_6_nearest_Si_Å": [2.844, 2.853, 2.863], "mean_distance_from_an_empty_site_of_Si_to_its_neighbours_less_any_that_has_left_its_site_Å": [2.291, 2.295, 2.308]}, "charge_-1": {"direction": ["[1 -1 0]", null, "[1 1 0]"], "change_in_formation_energy_meV": [-199, 0, -98], "mean_distance_from_Sn_to_its_6_nearest_Si_Å": [2.816, 2.827, 2.833], "mean_distance_from_an_empty_site_of_Si_to_its_neighbours_less_any_that_has_left_its_site_Å": [2.266, 2.27, 2.281]}, "(+1/0)_above_the_valence_band_eV": [0.12, 0.198, 0.18], "(0/-1)_above_the_valence_band_eV": [0.617, 0.705, 0.636]}}, "run_times": ["HSE06 relaxation and search for lower states of the perfect supercell, in the DFT code (256 atoms): 30 s on one H200.", "HSE06 relaxation and search for lower states, in the DFT code, 3 runs (255 atoms): 54 to 113 s each on one H100.", "HSE06 relaxations and searches for lower states under strain of the perfect supercell, in the DFT code, 2 runs (256 atoms): 59 to 105 s each on one H100.", "HSE06 relaxations and searches for lower states under strain of the perfect supercell, in the DFT code, 5 runs (256 atoms): 60 to 110 s each on one H200.", "HSE06 relaxations and searches for lower states under strain, in the DFT code, 3 runs (255 atoms): 255 to 357 s each on one H100.", "r²SCAN relaxation and search for lower states of the perfect supercell, in the DFT code (256 atoms): 158 s on 16 vCPUs (AMD EPYC).", "r²SCAN relaxation, in the DFT code, 2 runs (255 atoms): 237 to 251 s each on 8 vCPUs (AMD EPYC).", "HSE06 relaxation, in the DFT code, 2 runs (255 atoms): 25 to 31 s each on one H100.", "DD-r²SCAN relaxation and search for lower states of the perfect supercell, in the DFT code (256 atoms): 47 s on one H200.", "DD-r²SCAN relaxation and search for lower states, in the DFT code, 3 runs (255 atoms): 77 to 90 s each on one H100.", "r²SCAN relaxation and search for lower states, in the DFT code, 3 runs (255 atoms): 520 to 858 s each on 16 vCPUs (AMD EPYC, Intel Xeon)."]}